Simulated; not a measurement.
{"formula": "La2As4O9", "space_group": "P-1", "property": "effective masses", "method": {"name": "r²SCAN without spin–orbit coupling or phonons, as the bare bands' conductivity masses, averaged over each edge's carriers at 300 K", "program": "The DFT code and BoltzTraP2 26.3.1"}, "notes": ["A carrier's mass is the harmonic mean over directions.", "The distance to the next band is the least at one k-point, among the states within 0.1 eV of the edge.", "Coordinates of k are in the reciprocal axes of the conventional cell.", "The remaining notes are on the crystal's structure and ground state.", "The gap in r²SCAN is typically 20 to 30% too narrow, by our tests."], "caution": "Some of these results are doubtful; see the notes after them.", "values": {"electron_mass_mₑ": 3.0, "electron_masses_by_direction_mₑ": {"at 21° from the normal to the bc plane": 2.3, "at 18° from c": 2.8, "at 22° from [1−11]": 5.0}, "electron_density_of_states_mass_mₑ": 3.5, "effective_density_of_conduction_states_at_300_K_per_cm3": 1.6e+20, "conduction_bottom_at": "Γ", "distance_to_the_next_conduction_band_eV": 0.11, "hole_mass_mₑ": 2.5, "hole_masses_by_direction_mₑ": {"at 6° from the normal to the ab plane": 1.1, "at 18° from the normal to the bc plane": 4.8, "at 15° from b": 8.8}, "hole_density_of_states_mass_mₑ": 5.1, "effective_density_of_valence_states_at_300_K_per_cm3": 2.9e+20, "valence_top_at": "near k = (0.26, 0.07, 0.14)", "distance_to_the_next_valence_band_eV": 0.09}, "structure": {"cell": {"a": 7.022, "b": 7.819, "c": 9.796, "alpha": 96.16, "beta": 104.29, "gamma": 104.54}, "sites": [["La", "2i", 0.2165, 0.0326, 0.4014], ["La", "2i", 0.2465, 0.557, 0.3801], ["As", "2i", 0.1723, 0.2794, 0.0606], ["As", "2i", 0.2548, 0.4228, 0.7125], ["As", "2i", 0.3083, 0.8464, 0.7041], ["As", "2i", 0.3177, 0.7373, 0.0811], ["O", "2i", 0.0104, 0.279, 0.6725], ["O", "2i", 0.1028, 0.8073, -0.0117], ["O", "2i", 0.1273, 0.9484, 0.6279], ["O", "2i", 0.1456, 0.6038, 0.6434], ["O", "2i", 0.1816, 0.5162, 0.1109], ["O", "2i", 0.2227, 0.253, 0.2385], ["O", "2i", 0.3424, 0.369, 0.5624], ["O", "2i", 0.3569, 0.8329, 0.2565], ["O", "2i", 0.4087, 0.8344, 0.5539]], "relaxed_in": "r²SCAN", "starting_structure": "a guess, made by putting other elements into another crystal's structure, and relaxing or resizing it with learned potentials"}, "ground_state": {"method": "r²SCAN", "program": "dft", "energy_above_hull_meV_per_atom": 4, "magnetic_order": "none"}, "notes_on_the_results": {"notes": ["The remaining notes are on the crystal's structure and ground state.", "Learned potentials relaxed some other structures of this formula and put them higher, and DFT didn't calculate them, so one may still be lower."], "on_the_method": {"known_error": "We have no test on bands as narrow as its electrons', whose masses depend strongly on the functional, and whose real carriers often hop as small polarons, while in our tests the holes' masses of nine semiconductors were 13% off HSE06's."}}, "run_times": {"this_property": ["r²SCAN single point with band energies, 6 runs (30 atoms, 24 k-points): from 8 s (bands at 2 k-points) to 68 s (bands at 320 k-points) on 16 vCPUs (AMD EPYC), summing to 3.8 min.", "BoltzTraP2, band interpolation and Boltzmann transport (30 atoms, 8 bands, 569 irreducible k-points): 6 s on 4 vCPUs (AMD EPYC).", "Together these used 61 vCPU-minutes."]}}